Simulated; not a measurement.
{"material": "amorphous Ge₂₁Si₁₅Se₆₄", "family": "chalcogenide glasses", "design": {"Ge": 21, "As": 0, "Sb": 0, "Si": 15, "Ga": 0, "chalcogens": {"Se": 100}}, "nominal_atomic_percent": {"Ge": 21, "Si": 15, "Se": 64.0}, "method": "One small cell of this glass, which a learned potential quenched from the melt. r²SCAN-D3 in the DFT code relaxed the atoms without spin, in a cell whose volume the potential had set, and HSE06 was run on the result. A gap lies between a cell's highest filled and lowest empty levels at Γ. The gap without tail states leaves about four orbitals per hundred atoms out of each band. The formation energy is from the elements' crystals, with no correction. The quench is many orders of magnitude faster than any real melt's, and the glass has no hydrogen or pores, so a deposited film may be denser or lighter. This composition may crystallise or unmix when it is really melted. In tests r²SCAN-D3 lowered the potential's resting cells by 20 to 75 meV/atom, so the potential's structures are approximate.", "check_against_measurements": "None of these values has been checked against measurements.", "atoms_in_the_cell": {"Ge": 17, "Se": 51, "Si": 12}, "shows_crystalline_order": false, "formation_energy_ev_per_atom": -0.294, "r2scan_gap_ev": 1.453, "r2scan_gap_without_tail_states_ev": 1.975, "hse06_gap_ev": 1.941, "hse06_gap_without_tail_states_ev": 2.53, "relaxation": {"converged": true, "steps": 11, "energy_change_ev": -0.728, "largest_force_left_ev_per_angstrom": 0.047}, "structure_from_the_learned_potential": {"cubic_cell_side_angstrom": 13.633, "positions_angstrom": {"Ge": [[2.518, 5.341, 4.634], [12.579, 11.618, 0.401], [9.899, 9.729, 9.282], [2.155, 6.092, 8.098], [5.476, 12.236, 2.664], [5.937, 4.237, 4.14], [11.466, 12.107, 4.907], [11.13, 2.063, 6.104], [1.168, 12.621, 6.324], [1.525, 9.311, 5.478], [4.115, 5.203, 11.233], [9.275, 9.164, 6.225], [2.679, 12.513, 0.822], [13.116, 8.032, 0.884], [1.025, 2.803, 6.872], [2.362, 3.331, 10.645], [2.091, 0.658, 10.934]], "Se": [[6.89, 13.124, 0.955], [1.895, 10.393, 10.273], [9.312, 11.209, 7.493], [4.814, 9.943, 2.808], [3.64, 6.769, 6.138], [8.3, 9.464, 11.089], [5.669, 3.342, 0.352], [3.67, 0.013, 9.166], [3.08, 11.157, 6.636], [3.742, 3.384, 4.016], [7.025, 8.523, 5.652], [6.973, 13.053, 10.936], [11.201, 5.221, 12.559], [0.288, 11.444, 4.47], [3.834, 0.626, 12.899], [1.079, 3.602, 0.177], [7.449, 2.542, 3.443], [6.794, 4.477, 6.347], [0.338, 0.018, 1.37], [13.609, 8.785, 7.382], [7.005, 12.124, 4.509], [3.72, 7.006, 9.74], [7.953, 5.945, 13.375], [2.076, 6.665, 2.682], [8.033, 9.193, 2.085], [12.593, 2.3, 7.975], [10.416, 4.166, 5.241], [9.915, 7.724, 8.006], [5.986, 6.289, 2.918], [4.247, 6.615, 13.246], [10.772, 11.828, 2.363], [13.299, 12.588, 8.158], [1.993, 1.064, 5.572], [5.007, 10.569, 12.509], [0.386, 4.602, 5.43], [10.956, 8.745, 4.504], [8.734, 2.275, 12.166], [6.272, 4.356, 10.429], [12.245, 1.526, 11.868], [8.97, 1.272, 6.707], [13.361, 6.49, 2.683], [12.047, 0.836, 4.349], [5.454, 10.258, 8.811], [11.979, 10.128, 10.462], [0.627, 7.222, 12.587], [2.98, 3.53, 8.193], [11.324, 2.572, 1.432], [0.263, 4.48, 10.298], [0.524, 10.057, 1.494], [10.804, 8.455, 0.58], [3.573, 13.525, 2.909]], "Si": [[0.018, 10.455, 8.918], [5.907, 5.572, 0.743], [13.503, 5.076, 12.454], [7.238, 3.988, 12.445], [10.772, 2.995, 12.893], [5.614, 12.745, 12.737], [8.398, 3.106, 5.445], [10.228, 9.61, 2.506], [13.178, 1.879, 0.279], [6.486, 10.832, 10.762], [6.834, 9.933, 3.888], [3.454, 11.397, 8.935]]}}, "structure_relaxed_by_dft": {"cubic_cell_side_angstrom": 13.633, "positions_angstrom": {"Ge": [[2.613, 5.483, 4.697], [12.613, 11.64, 0.378], [9.78, 9.662, 9.162], [2.099, 6.152, 8.213], [5.562, 12.41, 2.664], [5.975, 4.299, 4.228], [11.463, 12.185, 4.822], [11.236, 2.212, 6.117], [1.028, 12.707, 6.265], [1.361, 9.281, 5.442], [4.151, 5.055, 11.208], [9.195, 9.113, 6.165], [2.772, 12.624, 0.938], [13.196, 8.095, 1.031], [1.091, 2.871, 6.908], [2.472, 3.195, 10.656], [2.086, 0.515, 10.909]], "Se": [[6.95, 12.99, 0.802], [1.755, 10.381, 10.133], [9.301, 11.172, 7.398], [4.759, 10.129, 2.833], [3.642, 6.872, 6.257], [8.192, 9.43, 10.959], [5.829, 3.088, 0.583], [3.617, 13.617, 9.058], [2.901, 11.166, 6.515], [3.777, 3.465, 4.179], [6.981, 8.587, 5.516], [6.904, 13.019, 10.802], [11.234, 5.033, 12.624], [0.268, 11.51, 4.373], [3.842, 0.57, 12.826], [0.991, 3.522, 0.429], [7.522, 2.624, 3.613], [6.881, 4.743, 6.376], [0.43, 13.605, 1.394], [13.408, 8.802, 7.281], [7.152, 12.242, 4.432], [3.735, 6.939, 9.884], [7.967, 5.735, 13.457], [2.137, 6.567, 2.626], [7.997, 9.401, 1.953], [12.665, 2.504, 8.025], [10.517, 4.315, 5.25], [9.774, 7.632, 7.908], [5.905, 6.286, 2.89], [4.201, 6.272, 13.288], [10.827, 11.868, 2.314], [13.144, 12.627, 8.083], [2.098, 1.095, 5.69], [4.963, 10.512, 12.36], [0.509, 4.66, 5.458], [10.89, 8.797, 4.485], [8.81, 2.203, 11.954], [6.226, 3.997, 10.537], [12.296, 1.406, 11.871], [9.099, 1.559, 6.936], [13.406, 6.74, 2.951], [12.188, 0.921, 4.429], [5.342, 10.266, 8.637], [11.808, 10.177, 10.361], [0.557, 7.119, 12.733], [2.974, 3.626, 8.238], [11.172, 2.242, 1.437], [0.428, 4.467, 10.46], [0.719, 10.114, 1.282], [10.885, 8.432, 0.676], [3.732, 0.177, 2.909]], "Si": [[13.486, 10.46, 8.783], [5.918, 5.349, 0.806], [13.515, 4.947, 12.597], [7.256, 3.777, 12.539], [10.773, 2.807, 12.89], [5.605, 12.69, 12.635], [8.493, 3.318, 5.585], [10.176, 9.66, 2.476], [13.123, 1.785, 0.331], [6.389, 10.796, 10.585], [6.819, 10.059, 3.798], [3.335, 11.4, 8.803]]}}, "run_times": ["a learned potential's quench at 0.5 K/ps in LAMMPS, 4 melts to a run, 4 runs (400 atoms): 4,343 to 5,666 s each on 4 vCPUs (AMD EPYC, Intel Xeon).", "a learned potential's quench of 6 small cells in LAMMPS (80 atoms): 234 s on 4 vCPUs (AMD EPYC).", "r²SCAN-D3 relaxation, 6 runs (80 to 81 atoms): 121 to 885 s each on 16 vCPUs (AMD EPYC, Intel Xeon).", "r²SCAN-D3 single point, 6 runs (80 to 81 atoms): 10 to 23 s each on 16 vCPUs (AMD EPYC).", "HSE06 single point, 6 runs (80 to 81 atoms): 28 to 57 s each on 16 vCPUs (AMD EPYC, Intel Xeon)."]}